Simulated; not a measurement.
{"series": "Selective deposition: Hf(NMe₂)₄ [tetrakis(dimethylamido)hafnium] on a layer of each inhibitor on bare cubic TaN(100), distorted", "what_changes": "the inhibitor", "about": "These values are gathered from the members' own records, and the series may have further members that aren't given here. A pair of members is compared in the methods that have both. The methods disagree on it if two put it in opposite orders, each by more than any stated margin, and it's otherwise too close to tell if one is within that margin. Signs are counted likewise. A percentage is null where the mean size is within the margin. Agreement between methods doesn't show that they're right.", "quantities": [{"quantity": "the whole precursor's adsorption energy on the full layer, in eV"}, {"quantity": "the energy of the fastest reaction's top on the full layer, from the reactants, in eV", "methods_and_checks": ["Plane-wave PAW DFT on slabs in the DFT code. Learned potentials proposed the structures, r²SCAN+rVV10 converged them, and any other method is a single point on those. Energies have no zero-point terms. Each member has the fastest of its searched reactions, by transition-state theory at 250 °C and 10 Pa, so the sort can change along the series. A product can fall back until its by-product leaves, or until a further step uses it up, which is assumed to take a second. An H atom that splits off an arriving molecule on a metal is assumed not to return. The layer is one packing in a small periodic cell, on an ideal slab, and a missing molecule repeats in every cell. A real layer has a range of gaps, and boundaries and dirt, and can spread aside to make room. A co-reactant can also change it, as by hydrolysing a silane's remaining ligands. So these numbers don't say whether a real film grows. No barrier in a layer has been checked against a measurement. Forty cases on layers were searched again, from another seed and with twice the effort. In r²SCAN+rVV10, 76 bound states moved by 0.06 eV on average (5% of the binding), and three were lower by 0.2 to 0.9 eV. 126 reactions' tops moved by 0.15 eV (13% of their mean distance from the gas's level): 12 were lower by 0.2 to 1.3 eV, and 14 higher by 0.2 to 1.0. So the fastest rate at 250 °C moved over a hundredfold on 17 of 75 faces. Both searches share their potentials and their rules for sites, and can miss the same path. These are calculated steps on ideal slabs, and no forecast of whether or where a film grows, even where the methods agree. A rule that we built on such steps called 22 of 50 published cases of selective deposition rightly (44%), where always saying “no selectivity” gets 25. Our TaN(100) has only three planes, which may be too few. "], "members": [{"member": "AcOH [acetic acid]", "note": "[C₂H₃O₂]* + Hf(NMe₂)₄ → NMe₂* + [C₂H₃O₂]Hf(NMe₂)₃*, where the inhibitor's group is in square brackets.", "r²SCAN+rVV10": 1.59, "rev-vdW-DF2": 2.0, "optB88-vdW": 1.57}, {"member": "BuSH [butanethiol]", "note": "Hf(NMe₂)₄ → C₈H₂₃HfN₄* + H*, by C–H scission, on the face's metal atoms. Its top is a constrained structure, and no saddle. Somewhere on its path other bonds changed too, or an inhibitor was pushed up.", "r²SCAN+rVV10": 4.36, "rev-vdW-DF2": 4.78, "optB88-vdW": 4.41}, {"member": "Si(nPr)(OMe)₃ [trimethoxy(propyl)silane]", "note": "Hf(NMe₂)₄ → C₈H₂₃HfN₄* + H*, by C–H scission, on the face's metal atoms. The single point of the reaction's top lies 0.06 eV below the run that made its structure, so the two are probably in different electronic states.", "r²SCAN+rVV10": 0.24, "rev-vdW-DF2": 0.51, "optB88-vdW": 0.16}, {"member": "SiMe₂(NMe₂)₂ [bis(dimethylamino)dimethylsilane]", "note": "Hf(NMe₂)₄ → C₈H₂₃HfN₄* + H*, by C–H scission, on the face's metal atoms. Its product has a HfC₈H₂₃N₄ with no bond to the face or the layer. Whether that would stay wasn't calculated. The single point of the reaction's top lies 0.20 eV below the run that made its structure, so the two are probably in different electronic states.", "r²SCAN+rVV10": 0.46, "rev-vdW-DF2": 0.65, "optB88-vdW": 0.31}, {"member": "SiMe₃(NMe₂) [(dimethylamino)trimethylsilane]", "note": "Hf(NMe₂)₄ → C₈H₂₃HfN₄* + H*, by C–H scission, on the face's metal atoms. The single point of the reaction's top lies 0.06 eV below the run that made its structure, so the two are probably in different electronic states.", "r²SCAN+rVV10": 0.15, "rev-vdW-DF2": 0.34, "optB88-vdW": 0.0}, {"member": "butanal", "note": "Hf(NMe₂)₄ → C₈H₂₃HfN₄* + H*, by C–H scission, on the face's metal atoms.", "r²SCAN+rVV10": 1.5, "rev-vdW-DF2": 1.67, "optB88-vdW": 1.29}, {"member": "hexyne [3-hexyne]", "note": "Hf(NMe₂)₄ → C₈H₂₃HfN₄* + H*, by C–H scission, on the face's metal atoms. Its product has a HfC₈H₂₃N₄ with no bond to the face or the layer. Whether that would stay wasn't calculated.", "r²SCAN+rVV10": 0.89, "rev-vdW-DF2": 1.11, "optB88-vdW": 0.8}, {"member": "pyridine", "note": "Hf(NMe₂)₄ → C₈H₂₃HfN₄* + H*, by C–H scission, on the face's metal atoms. Its top is a constrained structure, and no saddle. Somewhere on its path other bonds changed too, or an inhibitor was pushed up.", "r²SCAN+rVV10": 4.21, "rev-vdW-DF2": 4.47, "optB88-vdW": 4.15}]}, {"quantity": "the whole precursor's adsorption energy on the layer with one molecule missing, in eV", "methods_and_checks": ["Plane-wave PAW DFT on slabs in the DFT code. Learned potentials proposed the structures, r²SCAN+rVV10 converged them, and any other method is a single point on those. Energies have no zero-point terms. Each member has the fastest of its searched reactions, by transition-state theory at 250 °C and 10 Pa, so the sort can change along the series. A product can fall back until its by-product leaves, or until a further step uses it up, which is assumed to take a second. An H atom that splits off an arriving molecule on a metal is assumed not to return. The layer is one packing in a small periodic cell, on an ideal slab, and a missing molecule repeats in every cell. A real layer has a range of gaps, and boundaries and dirt, and can spread aside to make room. A co-reactant can also change it, as by hydrolysing a silane's remaining ligands. So these numbers don't say whether a real film grows. No barrier in a layer has been checked against a measurement. Forty cases on layers were searched again, from another seed and with twice the effort. In r²SCAN+rVV10, 76 bound states moved by 0.06 eV on average (5% of the binding), and three were lower by 0.2 to 0.9 eV. 126 reactions' tops moved by 0.15 eV (13% of their mean distance from the gas's level): 12 were lower by 0.2 to 1.3 eV, and 14 higher by 0.2 to 1.0. So the fastest rate at 250 °C moved over a hundredfold on 17 of 75 faces. Both searches share their potentials and their rules for sites, and can miss the same path. These are calculated steps on ideal slabs, and no forecast of whether or where a film grows, even where the methods agree. A rule that we built on such steps called 22 of 50 published cases of selective deposition rightly (44%), where always saying “no selectivity” gets 25. Our TaN(100) has only three planes, which may be too few. "], "members": [{"member": "AcOH [acetic acid]", "r²SCAN+rVV10": -1.16, "rev-vdW-DF2": -0.87, "optB88-vdW": -1.27}, {"member": "BuSH [butanethiol]", "r²SCAN+rVV10": -0.78, "rev-vdW-DF2": -0.67, "optB88-vdW": -1.02}, {"member": "Si(nPr)(OMe)₃ [trimethoxy(propyl)silane]", "r²SCAN+rVV10": -3.11, "rev-vdW-DF2": -2.51, "optB88-vdW": -2.71}, {"member": "SiMe₂(NMe₂)₂ [bis(dimethylamino)dimethylsilane]", "r²SCAN+rVV10": -3.77, "rev-vdW-DF2": -3.02, "optB88-vdW": -3.37}, {"member": "SiMe₃(NMe₂) [(dimethylamino)trimethylsilane]", "r²SCAN+rVV10": -1.71, "rev-vdW-DF2": -1.07, "optB88-vdW": -1.48}, {"member": "butanal", "r²SCAN+rVV10": -0.97, "rev-vdW-DF2": -0.83, "optB88-vdW": -1.15}, {"member": "hexyne [3-hexyne]", "r²SCAN+rVV10": -1.11, "rev-vdW-DF2": -0.87, "optB88-vdW": -1.24}, {"member": "pyridine", "r²SCAN+rVV10": -0.65, "rev-vdW-DF2": -0.55, "optB88-vdW": -0.81}]}, {"quantity": "the energy of the fastest reaction's top on the layer with one molecule missing, from the reactants, in eV", "methods_and_checks": ["Plane-wave PAW DFT on slabs in the DFT code. Learned potentials proposed the structures, r²SCAN+rVV10 converged them, and any other method is a single point on those. Energies have no zero-point terms. Each member has the fastest of its searched reactions, by transition-state theory at 250 °C and 10 Pa, so the sort can change along the series. A product can fall back until its by-product leaves, or until a further step uses it up, which is assumed to take a second. An H atom that splits off an arriving molecule on a metal is assumed not to return. The layer is one packing in a small periodic cell, on an ideal slab, and a missing molecule repeats in every cell. A real layer has a range of gaps, and boundaries and dirt, and can spread aside to make room. A co-reactant can also change it, as by hydrolysing a silane's remaining ligands. So these numbers don't say whether a real film grows. No barrier in a layer has been checked against a measurement. Forty cases on layers were searched again, from another seed and with twice the effort. In r²SCAN+rVV10, 76 bound states moved by 0.06 eV on average (5% of the binding), and three were lower by 0.2 to 0.9 eV. 126 reactions' tops moved by 0.15 eV (13% of their mean distance from the gas's level): 12 were lower by 0.2 to 1.3 eV, and 14 higher by 0.2 to 1.0. So the fastest rate at 250 °C moved over a hundredfold on 17 of 75 faces. Both searches share their potentials and their rules for sites, and can miss the same path. These are calculated steps on ideal slabs, and no forecast of whether or where a film grows, even where the methods agree. A rule that we built on such steps called 22 of 50 published cases of selective deposition rightly (44%), where always saying “no selectivity” gets 25. Our TaN(100) has only three planes, which may be too few. "], "members": [{"member": "AcOH [acetic acid]", "note": "Hf(NMe₂)₄ → C₈H₂₃HfN₄* + H*, by C–H scission, on the face's metal atoms.", "r²SCAN+rVV10": 0.1, "rev-vdW-DF2": 0.38, "optB88-vdW": 0.01}, {"member": "BuSH [butanethiol]", "note": "Hf(NMe₂)₄ → C₈H₂₃HfN₄* + H*, by C–H scission, on the face's metal atoms. Its top is a constrained structure, and no saddle. Its product has a HfC₈H₂₃N₄ with no bond to the face or the layer. Whether that would stay wasn't calculated.", "r²SCAN+rVV10": 1.05, "rev-vdW-DF2": 1.3, "optB88-vdW": 0.9}, {"member": "Si(nPr)(OMe)₃ [trimethoxy(propyl)silane]", "note": "Hf(NMe₂)₄ → C₈H₂₃HfN₄* + H*, by C–H scission, on the face's metal atoms.", "r²SCAN+rVV10": -2.44, "rev-vdW-DF2": -1.86, "optB88-vdW": -2.04}, {"member": "SiMe₂(NMe₂)₂ [bis(dimethylamino)dimethylsilane]", "note": "Hf(NMe₂)₄ → C₈H₂₃HfN₄* + H*, by C–H scission, on the face's metal atoms.", "r²SCAN+rVV10": -3.6, "rev-vdW-DF2": -2.79, "optB88-vdW": -3.08}, {"member": "SiMe₃(NMe₂) [(dimethylamino)trimethylsilane]", "note": "Hf(NMe₂)₄ → C₈H₂₃HfN₄* + H*, by C–H scission, on the face's metal atoms.", "r²SCAN+rVV10": -0.49, "rev-vdW-DF2": 0.14, "optB88-vdW": -0.24}, {"member": "butanal", "note": "Hf(NMe₂)₄ → C₈H₂₃HfN₄* + H*, by C–H scission, on the face's metal atoms.", "r²SCAN+rVV10": 0.19, "rev-vdW-DF2": 0.43, "optB88-vdW": 0.06}, {"member": "hexyne [3-hexyne]", "note": "Hf(NMe₂)₄ → C₈H₂₃HfN₄* + H*, by C–H scission, on the face's metal atoms. The single point of the reaction's top lies 0.06 eV below the run that made its structure, so the two are probably in different electronic states.", "r²SCAN+rVV10": 0.13, "rev-vdW-DF2": 0.2, "optB88-vdW": -0.17}, {"member": "pyridine", "note": "Hf(NMe₂)₄ → C₈H₂₃HfN₄* + H*, by C–H scission, on the face's metal atoms.", "r²SCAN+rVV10": 1.41, "rev-vdW-DF2": 1.61, "optB88-vdW": 1.22}]}]}